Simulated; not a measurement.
{"formula": "Ba3Y2WO9", "space_group": "P-3m1", "property": "band gap", "method": {"name": "HSE06, without phonons or spin–orbit coupling, but for the values that name the coupling", "program": "dft", "known_error": "In our tests on 25 oxides of early transition metals to which it gave 2 to 4 eV, HSE06 missed the measured gap, mostly an edge of absorption, by 0.4 eV on average, and was usually too wide."}, "notes": ["The change that spin–orbit coupling makes to the gap is from HSE06 made self-consistent with it."], "structure": {"cell": {"a": 6.041, "c": 7.373}, "sites": [["Ba", "1a", 0, 0, 0], ["Ba", "2d", "1/3", "2/3", 0.3137], ["Y", "2d", "1/3", "2/3", 0.8285], ["W", "1b", 0, 0, 0.5], ["O", "3e", 0.5, 0, 0], ["O", "6i", 0.1511, 0.8489, 0.6496]], "relaxed_in": "r²SCAN", "starting_structure": "a guess, made by putting other elements into another crystal's structure, and relaxing or resizing it with learned potentials"}, "values": {"band_gap_eV": 3.88, "gap_type": "indirect", "valence_top_at": "A", "conduction_bottom_at": "Γ", "least_direct_gap_eV": 3.95, "least_direct_gap_at": "Γ", "band_gap_with_spin_orbit_eV": 3.82, "least_direct_gap_with_spin_orbit_eV": 3.89}, "ground_state": {"method": "r²SCAN", "program": "dft", "energy_above_hull_meV_per_atom": 0, "band_gap_eV": 2.94, "band_gap_with_spin_orbit_eV": 2.87, "magnetic_order": "none"}, "run_times": {"this_property": ["HSE06 single point with band energies (15 atoms, 36 k-points, bands at 2 k-points): 22 s on 16 vCPUs (AMD EPYC).", "HSE06 single point (15 atoms, 18 k-points): 11 s on 16 vCPUs (AMD EPYC).", "HSE06+SOC single point (15 atoms, 18 k-points): 52 s on 16 vCPUs (AMD EPYC).", "Together these used 23 vCPU-minutes."]}}